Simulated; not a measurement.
{"formula": "GeAsTe", "space_group": "Pnna", "property": "phonon spectrum", "method": {"name": "harmonic phonons by finite displacements in r²SCAN+rVV10", "program": "The DFT code for the forces and phonopy 4.13 for the interpolation, with our own scripts for the force constants and sums", "known_error": "In our tests of r²SCAN on insulators without moments, the highest optical frequency at Γ, without any longitudinal shift, was typically 1.3% from the measured one (91 crystals) and the entropy at 298 K 1.2% (62), with nine in ten within about 6 and 4%, but one soft polar mode was 30% too low."}, "notes": ["The force constants are from frozen waves at 8 distinct wavevectors, on a superlattice that is at least 10 Å across.", "The LO–TO splitting is from Born charges and ε∞ found by perturbation theory with r²SCAN.", "The optical frequencies at Γ are without the shift of the longitudinal modes.", "The sums over the modes are given whether or not the crystal survives to each temperature, and leave out anharmonicity and thermal expansion.", "An instability between the calculated wavevectors could be missed, as could a weak one to a uniform strain.", "The Debye temperature is that of a Debye spectrum with the same mean frequency, and can lie far from the usual one, which rests on the sound waves.", "Wavevectors q are in the reciprocal axes of the conventional cell.", "The values leave out spin–orbit coupling.", "The remaining notes are on the crystal's structure and ground state.", "Without spin–orbit coupling, a narrow gap in r²SCAN+rVV10 of a compound of Sb, Te, Hg or Tl can be too wide as well as too narrow."], "caution": "Some of these results are doubtful; see the notes after them.", "structure": {"cell": {"a": 5.294, "b": 10.399, "c": 12.845}, "sites": [["Ge", "4c", 0.25, 0, 0.2286], ["Ge", "4d", 0.7267, 0.25, 0.25], ["As", "8e", 0.0739, 0.5784, 0.853], ["Te", "8e", 0.0664, 0.668, 0.3974]], "relaxed_in": "r²SCAN+rVV10", "starting_structure": "a guess, made by putting other elements into another crystal's structure, and relaxing or resizing it with learned potentials"}, "values": {"has_imaginary_modes": null, "highest_frequency_cm-1": 286, "optical_frequencies_at_gamma_cm-1": [18, 34, 35, 35, 38, 41, 42, 48, 48, 51, 58, 59, 64, 65, 71, 73, 76, 78, 79, 90, 91, 93, 93, 95, 96, 100, 102, 113, 116, 128, 130, 137, 140, 155, 156, 158, 158, 163, 163, 173, 174, 211, 211, 212, 214, 214, 214, 220, 220, 221, 222, 228, 228, 232, 232, 236, 236, 241, 241, 241, 242, 258, 258, 265, 265, 266, 266, 285, 285], "highest_longitudinal_frequency_at_gamma_cm-1": 286, "frequencies_at_zone_boundary_cm-1": {"q = (0, 0, 1/2)": [10, 10, 22, 22, 23, 23, 37, 37, 42, 42, 49, 49, 56, 56, 62, 62, 64, 64, 76, 76, 79, 79, 92, 92, 92, 92, 95, 95, 102, 102, 115, 115, 129, 129, 139, 139, 155, 155, 158, 158, 163, 163, 174, 174, 212, 212, 212, 212, 214, 214, 221, 221, 221, 221, 228, 228, 232, 232, 236, 236, 241, 241, 242, 242, 258, 258, 265, 265, 266, 266, 286, 286], "q = (0, 1/2, 0)": [17, 17, 32, 32, 39, 39, 42, 42, 44, 44, 54, 54, 57, 57, 59, 59, 63, 63, 71, 71, 80, 80, 82, 82, 91, 91, 91, 91, 107, 107, 109, 109, 135, 135, 136, 136, 157, 157, 159, 159, 167, 167, 168, 168, 212, 212, 213, 213, 217, 217, 217, 217, 227, 227, 227, 227, 234, 234, 234, 234, 239, 239, 241, 241, 263, 263, 263, 263, 275, 275, 275, 275], "q = (0, 1/2, 1/2)": [21, 21, 29, 29, 39, 39, 44, 44, 44, 44, 49, 49, 57, 57, 60, 60, 65, 65, 69, 69, 78, 78, 84, 84, 91, 91, 91, 91, 107, 107, 109, 109, 134, 134, 137, 137, 158, 158, 158, 158, 167, 167, 168, 168, 212, 212, 213, 213, 216, 216, 218, 218, 227, 227, 227, 227, 234, 234, 234, 234, 240, 240, 240, 240, 262, 262, 263, 263, 275, 275, 276, 276], "q = (1/2, 0, 0)": [29, 29, 37, 37, 39, 39, 44, 44, 52, 52, 52, 52, 54, 54, 54, 54, 62, 62, 74, 74, 80, 80, 93, 93, 94, 94, 101, 101, 107, 107, 117, 117, 119, 119, 131, 131, 157, 157, 159, 159, 169, 169, 172, 172, 205, 205, 211, 211, 214, 214, 222, 222, 228, 228, 228, 228, 235, 235, 239, 239, 243, 243, 250, 250, 252, 252, 263, 263, 271, 271, 276, 276], "q = (1/2, 0, 1/2)": [33, 33, 35, 35, 39, 39, 42, 42, 50, 50, 53, 53, 56, 56, 58, 58, 62, 62, 74, 74, 79, 79, 93, 93, 95, 95, 101, 101, 107, 107, 117, 117, 119, 119, 130, 130, 157, 157, 159, 159, 169, 169, 172, 172, 205, 205, 211, 211, 214, 214, 222, 222, 228, 228, 228, 228, 235, 235, 239, 239, 243, 243, 250, 250, 252, 252, 263, 263, 271, 271, 276, 276], "q = (1/2, 1/2, 0)": [36, 36, 36, 36, 47, 47, 47, 47, 54, 54, 54, 54, 55, 55, 55, 55, 64, 64, 64, 64, 82, 82, 82, 82, 99, 99, 99, 99, 112, 112, 112, 112, 125, 125, 125, 125, 163, 163, 163, 163, 166, 166, 166, 166, 208, 208, 208, 208, 217, 217, 217, 217, 229, 229, 229, 229, 238, 238, 238, 238, 245, 245, 245, 245, 258, 258, 258, 258, 273, 273, 273, 273], "q = (1/2, 1/2, 1/2)": [37, 37, 39, 39, 42, 42, 44, 44, 51, 51, 55, 55, 56, 56, 59, 59, 63, 63, 66, 66, 81, 81, 81, 81, 98, 98, 101, 101, 112, 112, 113, 113, 124, 124, 127, 127, 163, 163, 163, 163, 166, 166, 166, 166, 208, 208, 209, 209, 217, 217, 217, 217, 228, 228, 229, 229, 238, 238, 239, 239, 245, 245, 245, 245, 258, 258, 258, 258, 273, 273, 273, 273]}, "dispersion_cm-1": {"(ζ, 0, 0)": {"ζ = 0": [0, 0, 0, 18, 34, 35, 35, 38, 41, 42, 48, 48, 51, 59, 60, 64, 65, 71, 73, 76, 78, 79, 90, 91, 93, 94, 95, 96, 100, 102, 113, 116, 129, 130, 137, 140, 155, 156, 158, 158, 163, 163, 173, 174, 211, 211, 212, 214, 214, 214, 220, 221, 222, 222, 228, 228, 232, 236, 236, 238, 241, 241, 241, 242, 258, 258, 265, 265, 266, 266, 285, 285], "ζ = 1/4*": [6, 14, 33, 36, 38, 44, 45, 45, 46, 48, 50, 51, 52, 61, 62, 62, 62, 66, 67, 68, 76, 79, 88, 89, 94, 95, 96, 99, 102, 106, 115, 117, 124, 128, 131, 133, 160, 160, 162, 163, 164, 164, 170, 171, 209, 209, 212, 213, 213, 213, 222, 222, 225, 226, 228, 230, 231, 231, 239, 239, 241, 242, 246, 248, 260, 260, 261, 261, 270, 271, 277, 277], "ζ = 1/2": [29, 29, 37, 37, 39, 39, 44, 44, 52, 52, 52, 52, 54, 54, 54, 54, 62, 62, 74, 74, 80, 80, 93, 93, 94, 94, 101, 101, 107, 107, 117, 117, 119, 119, 131, 131, 157, 157, 159, 159, 169, 169, 172, 172, 205, 205, 211, 211, 214, 214, 222, 222, 228, 228, 228, 228, 235, 235, 239, 239, 243, 243, 250, 250, 252, 252, 263, 263, 271, 271, 276, 276]}, "(0, ζ, 0)": {"ζ = 0": [0, 0, 0, 18, 34, 35, 35, 40, 41, 42, 48, 49, 51, 58, 59, 64, 65, 71, 73, 76, 78, 79, 90, 91, 93, 93, 95, 96, 100, 102, 113, 116, 128, 130, 137, 140, 155, 156, 158, 158, 163, 163, 173, 174, 211, 212, 214, 214, 214, 217, 220, 220, 221, 222, 228, 229, 232, 232, 236, 236, 241, 241, 241, 243, 258, 258, 265, 266, 266, 268, 285, 285], "ζ = 1/4*": [8, 22, 26, 28, 30, 33, 34, 41, 45, 46, 48, 50, 54, 56, 60, 64, 65, 68, 69, 74, 79, 82, 86, 88, 89, 91, 93, 95, 103, 105, 111, 113, 132, 132, 137, 139, 155, 156, 161, 161, 162, 163, 171, 172, 212, 213, 213, 214, 215, 217, 218, 219, 224, 224, 228, 228, 232, 232, 236, 237, 240, 241, 241, 241, 259, 260, 265, 265, 268, 270, 282, 282], "ζ = 1/2": [17, 17, 32, 32, 39, 39, 42, 42, 44, 44, 54, 54, 57, 57, 59, 59, 63, 63, 71, 71, 80, 80, 82, 82, 91, 91, 91, 91, 107, 107, 109, 109, 135, 135, 136, 136, 157, 157, 159, 159, 167, 167, 168, 168, 212, 212, 213, 213, 217, 217, 217, 217, 227, 227, 227, 227, 234, 234, 234, 234, 239, 239, 241, 241, 263, 263, 263, 263, 275, 275, 275, 275]}, "(0, 0, ζ)": {"ζ = 0": [0, 0, 0, 18, 34, 35, 35, 38, 41, 42, 48, 48, 51, 58, 59, 64, 65, 71, 73, 77, 78, 79, 90, 91, 93, 93, 95, 96, 100, 102, 114, 116, 128, 130, 137, 140, 155, 156, 158, 158, 163, 163, 173, 174, 211, 212, 212, 214, 214, 214, 220, 221, 221, 222, 228, 228, 232, 232, 236, 236, 241, 241, 241, 242, 258, 258, 265, 265, 266, 266, 285, 286], "ζ = 1/4*": [6, 8, 12, 18, 29, 32, 36, 38, 42, 42, 48, 50, 51, 58, 61, 63, 64, 68, 75, 77, 78, 79, 90, 92, 93, 93, 95, 96, 101, 102, 114, 116, 129, 130, 138, 140, 155, 156, 158, 158, 163, 163, 173, 174, 211, 212, 212, 213, 214, 214, 220, 221, 221, 222, 228, 228, 232, 232, 236, 236, 241, 241, 242, 242, 258, 258, 265, 265, 266, 266, 285, 286], "ζ = 1/2": [10, 10, 22, 22, 23, 23, 37, 37, 42, 42, 49, 49, 56, 56, 62, 62, 64, 64, 76, 76, 79, 79, 92, 92, 92, 92, 95, 95, 102, 102, 115, 115, 129, 129, 139, 139, 155, 155, 158, 158, 163, 163, 174, 174, 212, 212, 212, 212, 214, 214, 221, 221, 221, 221, 228, 228, 232, 232, 236, 236, 241, 241, 242, 242, 258, 258, 265, 265, 266, 266, 286, 286]}}, "density_of_states": {"bin_width_cm-1": 20, "percent_of_modes": [1, 7, 13, 8, 10, 6, 5, 3, 8, 0, 10, 12, 8, 8, 1]}, "mean_frequency_cm-1": 148, "mean_frequency_by_element_cm-1": {"Ge": 185, "As": 160, "Te": 98}, "debye_temperature_of_the_mean_frequency_K": 283, "widest_gap_cm-1": 31, "branch_groups": [{"branches": 36, "range_cm-1": [0, 140], "kinetic_energy_percent": {"Te": 49, "As": 28, "Ge": 22}}, {"branches": 8, "range_cm-1": [155, 174], "kinetic_energy_percent": {"As": 53, "Te": 40}}, {"branches": 28, "range_cm-1": [205, 286], "kinetic_energy_percent": {"Ge": 55, "As": 34, "Te": 11}}], "zero_point_energy_meV_per_atom": 27.4, "vibrational_free_energy_meV_per_atom": {"50 K": 26, "100 K": 20, "200 K": -5, "298 K": -40, "600 K": -193, "1000 K": -455}, "vibrational_entropy_J_per_K_mol_atoms": {"50 K": 7.2, "100 K": 16.4, "200 K": 30.2, "298 K": 39.4, "600 K": 56.3, "1000 K": 69.0}, "isochoric_heat_capacity_J_per_K_mol_atoms": {"50 K": 9.7, "100 K": 17.0, "200 K": 22.2, "298 K": 23.6, "600 K": 24.6, "1000 K": 24.8}, "isochoric_specific_heat_at_298_K_J_per_g_K": 0.258, "mean_on_site_force_constant_N_per_m": {"Ge": 175, "As": 135, "Te": 105}, "rms_displacement_along_one_axis_at_298_K_Å": null, "rms_displacement_along_one_axis_at_0_K_Å": null, "rms_displacement_by_axis_at_298_K_Å": null}, "ground_state": {"method": "r²SCAN+rVV10", "program": "dft", "energy_above_hull_meV_per_atom": 13, "magnetic_order": "none"}, "notes_on_the_results": {"notes": ["No mode is imaginary at the wavevectors that were calculated. Between them the interpolation dips to 9i cm⁻¹ in a few modes, which is probably its own error.", "The zone's boundary is listed only where a wave doubles the cell. The softest mode there has 44% of its kinetic energy on Te, 28% on As and 28% on Ge, and moves the atoms mostly along b.", "The displacements are unsettled and may be far off, and the sums at 50 to 200 K are less sure than the rest, since they rest on the longest waves, which the interpolation makes too soft.", "A mode at Γ or on the zone's boundary is too soft, beside the calculation's noise, to be sure of its frequency or that it's real.", "The dispersion's lines are in the reciprocal axes of the conventional cell, and run from Γ up to the wave that doubles the primitive cell. A point with * is interpolated, which is least sure for the lowest branches, and can make a real mode imaginary. At ζ = 0 the longitudinal modes have their shift for that direction. Here the interpolation may well make the lowest modes too soft."]}, "run_times": {"this_property": ["r²SCAN+rVV10 single point, 86 runs: from 21 s (24 atoms, 48 k-points) to 4.0 min (48 atoms, 24 k-points) on 16 vCPUs, summing to 84 min.", "r²SCAN DFPT permittivity and Born charges with their ground state (24 atoms, 36 k-points, further k-points of its own for the field's response): 1.9 min on 16 vCPUs (AMD EPYC).", "phonopy, phonon spectrum and thermal properties from given force constants (24 atoms): 5 s on 4 vCPUs (AMD EPYC).", "phonopy, phonon density of states from given force constants (24 atoms): 2 s on 4 vCPUs (AMD EPYC).", "phonopy, phonon dispersion from given force constants (24 atoms): 2 s on 4 vCPUs (AMD EPYC).", "Together these used 23 vCPU-hours."]}}